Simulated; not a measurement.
{"material": "R-3c Ga₂O₃(01-12) on Cmc2₁ Ge₂ON₂(110)", "family": "junctions of semiconductors and insulators", "design": {"substrate": "Ge2ON2", "film": "Ga2O3 R-3c", "fit": 1}, "method": "One abrupt interface between two stoichiometric slabs in vacuum, at 0 K, with the film strained to the substrate. Indices are on the axes of each space group's standard setting. Each crystal was relaxed beforehand in r²SCAN+rVV10 in VASP. The learned potential PET-MAD ranked its faces and endings, and with D3 chose the arrangement, and but for magnetic metals and some other magnets set the film's thinning and inner displacements and each slab's far face, which DFT holds as they are. r²SCAN+rVV10 in our DFT code (PAW, 480 eV, dipole correction) relaxed up to 6 Å on each side of the interface, and the same atoms of each slab alone, for up to three pairs of endings. The values are those of the pair with the highest work of separation less the cost of its two cuts, which is the potential's less what the bare slabs gain in DFT. Band edges are those of the unstrained bulk crystals in HSE06, plus any spin–orbit shift from r²SCAN in VASP, lined up by the atoms' potentials in each slab's middle, and followed to the interface along any field there.", "check_against_measurements": {"summary": "The valence offsets were compared with published measurements on 103 pairs, whatever face was measured, and the conduction offsets on 40, many of them derived from measured gaps. They were 0.91 and 0.93 eV off (root mean square). Half of the valence offsets were within 0.38 eV, but 19 missed by over 1 eV, and the worst by 3.9 eV. Sorted afterwards, those with a face that is said to be made neutral by a partly filled plane, or with a warning of a field, did no better than predicting no change, and those with a gap of over 6 eV were about 1.2 eV off. The work and the dipole are unchecked. About a fifth of the library was added after this comparison: most of its magnets, ordered alloys and semimetals, every crystal of over 24 atoms, and those with Pr, Nd or a noble gas.", "properties": {"valence offset": {"bar": "missed, with a mean error in a change of 0.92 eV, against a bar of 0.35 and 1.76 for predicting no change", "least_change_taken_as_resolved": "0.95 eV"}, "conduction offset": {"bar": "missed, with a mean error in a change of 0.70 eV, against a bar of 0.35 and 1.42 for predicting no change", "least_change_taken_as_resolved": "0.95 eV"}}}, "known_limit": "Our DFT code often warns that a k-mesh, which is shifted off Γ, lacks the crystal's symmetry. For 107 bulk crystals with that warning, the HSE06 gaps were within 0.1 eV of VASP's. Its effect on the slabs is untested.", "warnings": ["Nothing tests how far the two crystals would react in time, or whether this interface could be grown. Other faces, endings or oxygen contents can give very different values."], "substrate": {"formula": "Ge2ON2", "space_group": "Cmc2_1", "lattice_lengths_A": [9.301, 5.747, 5.109], "face": "(110)", "cells_in_the_ending": 1, "outer_planes_before_relaxing": "GeN, O at 0.4 Å, GeN at 1.4 Å, GeN at 1.9 Å", "on_the_relaxed_bare_face": "each element's outermost atom lies at a depth of 0.0 Å for N, 0.4 Å for Ge and 0.4 Å for O", "hse06_gap_eV": 4.46, "r2scan_rvv10_gap_without_spin_orbit_coupling_eV": 3.38, "spin_orbit_coupling_included": true, "bare_ionisation_energy_eV": 7.93, "bare_electron_affinity_eV": 3.47}, "film": {"formula": "Ga2O3", "space_group": "R-3c", "lattice_lengths_A": [4.985, 4.985, 13.421], "face": "(01-12)", "cells_in_the_ending": 1, "outer_planes_before_relaxing": "O₂, Ga₂ at 0.3 Å, O₂ at 1.1 Å, Ga₂ at 1.9 Å", "on_the_relaxed_bare_face": "each element's outermost atom lies at a depth of 0.0 Å for O and 0.4 Å for Ga", "note": "The lattice lengths are the unstrained crystal's, and the bare levels the strained film's.", "hse06_gap_eV": 4.63, "r2scan_rvv10_gap_without_spin_orbit_coupling_eV": 3.53, "spin_orbit_coupling_included": true, "bare_ionisation_energy_eV": 8.19, "bare_electron_affinity_eV": 3.56}, "fit": "1 cell of Ga₂O₃(01-12) on 1 of Ge₂ON₂(110), with [2-1-10] along [001], in 27.9 Å² and 90 atoms; the film is strained by +2.8% and +2.5% in the plane and −2.5% along its normal", "values": {"valence_offset_eV": -0.4, "conduction_offset_eV": -0.22, "work_of_separation_J_per_m2": 2.61, "shortest_distance_across_A": 1.79, "interface_dipole_eV": -0.14, "alignment": "staggered (type II), with the lower conduction edge in Ga₂O₃ and the higher valence edge in Ge₂ON₂"}, "standard_errors": {}, "definitions": {"valence_offset_eV": "The film's valence edge less the substrate's.", "conduction_offset_eV": "The film's conduction edge less the substrate's.", "work_of_separation_J_per_m2": "The energy to part the interface into two relaxed slabs, with the film still strained.", "shortest_distance_across_A": "The shortest distance between an atom of the substrate and one of the film.", "interface_dipole_eV": "How far joining raises the film's levels against the substrate's, from where a common vacuum level puts them."}, "search": ["the learned potential PET-MAD, with D3's dispersion, relaxed 32 placings, and has a work of separation of 2.53 J/m² for this one", "Ge₂ON₂ ends, before relaxing and in one cell of its face, in GeN, O at 0.4 Å, GeN at 1.4 Å, GeN at 1.9 Å", "Ga₂O₃ ends, before relaxing and in one cell of its face, in O₂, Ga₂ at 0.3 Å, O₂ at 1.1 Å, Ga₂ at 1.9 Å"], "other_endings": [], "bonding": "shortest distance across 1.79 Å (O–Ge, the film's atom first); contacts within 1.17 times their covalent radii and 0.7 Å of both atoms' shortest: O–Ge 3.6 per nm² at 1.79 Å, Ga–N 3.6 per nm² at 1.91 Å, Ga–O 3.6 per nm² at 2.19 Å", "structure": {"cell_A": [[5.109, 0.0, 0.0], [0.0, 5.467, 0.0], [0.0, 0.0, 50.4]], "symbols": "N Ge O N Ge Ge N O Ge N N Ge O N Ge Ge N O Ge N N Ge O N Ge Ge N O Ge N N Ge O N Ge Ge N O Ge N O O Ga Ga O O Ga Ga O O O O Ga Ga O O Ga Ga O O O O Ga Ga O O Ga Ga O O O O Ga Ga O O Ga Ga O O O O Ga Ga O O Ga Ga O O", "substrate_atoms": 40, "positions_from_the_learned_potential_A": [[0.73, 2.43, 7.38], [2.36, 2.77, 7.81], [3.08, 4.34, 7.82], [3.35, 1.56, 8.65], [0.05, 1.74, 8.88], [2.57, 5.45, 9.13], [0.78, 0.11, 9.39], [0.38, 2.78, 10.3], [0.02, 4.46, 10.64], [3.33, 4.81, 10.66], [0.78, 4.81, 12.27], [2.57, 5.13, 12.29], [3.02, 1.32, 12.7], [3.33, 4.02, 13.54], [0.02, 4.19, 13.81], [2.57, 2.42, 14.0], [0.78, 2.59, 14.27], [0.46, 5.3, 15.11], [0.02, 1.48, 15.52], [3.33, 1.81, 15.54], [0.78, 1.79, 17.16], [2.57, 2.11, 17.18], [3.02, 3.77, 17.59], [3.33, 1.0, 18.43], [0.02, 1.17, 18.7], [2.57, 4.87, 18.89], [0.78, 5.04, 19.16], [0.46, 2.27, 20.0], [0.02, 3.93, 20.41], [3.33, 4.23, 20.41], [0.78, 4.24, 22.06], [2.58, 4.54, 22.04], [3.02, 0.72, 22.43], [3.34, 3.4, 23.23], [0.01, 3.51, 23.54], [2.62, 1.81, 23.76], [0.82, 1.93, 23.96], [0.21, 4.55, 24.99], [0.02, 0.87, 25.2], [3.41, 1.31, 25.28], [0.92, 0.7, 43.02], [1.97, 3.44, 43.02], [2.52, 5.25, 42.6], [0.38, 2.52, 42.6], [4.31, 3.97, 42.08], [3.7, 1.24, 42.08], [0.11, 0.06, 41.3], [2.79, 2.79, 41.3], [1.9, 4.8, 40.84], [0.99, 2.06, 40.84], [3.52, 2.96, 39.53], [4.49, 0.22, 39.53], [0.18, 2.22, 39.14], [2.72, 4.95, 39.14], [1.72, 0.98, 38.43], [1.17, 3.71, 38.43], [2.73, 2.46, 37.7], [0.17, 5.2, 37.7], [4.5, 1.72, 37.36], [3.5, 4.45, 37.36], [0.94, 5.37, 35.96], [1.95, 2.64, 35.96], [2.72, 4.62, 35.61], [0.17, 1.89, 35.61], [4.28, 3.38, 34.89], [3.73, 0.64, 34.89], [0.17, 4.86, 34.16], [2.72, 2.13, 34.16], [1.95, 4.12, 33.82], [0.94, 1.38, 33.82], [3.5, 2.3, 32.42], [4.5, 5.04, 32.42], [0.17, 1.55, 32.07], [2.73, 4.29, 32.07], [1.72, 0.31, 31.37], [1.18, 3.04, 31.34], [2.72, 1.8, 30.62], [0.18, 4.54, 30.64], [4.5, 1.06, 30.29], [3.51, 3.79, 30.25], [0.98, 4.74, 28.92], [1.97, 1.88, 28.89], [2.77, 4.04, 28.51], [0.19, 1.2, 28.57], [4.34, 2.7, 27.77], [3.84, 5.43, 27.74], [0.29, 4.16, 27.15], [2.73, 1.64, 27.04], [1.99, 3.45, 26.85], [0.95, 0.76, 26.72]], "relaxed_positions_A": [[0.73, 2.43, 7.38], [2.36, 2.77, 7.81], [3.08, 4.34, 7.82], [3.35, 1.56, 8.65], [0.05, 1.74, 8.88], [2.57, 5.45, 9.13], [0.78, 0.11, 9.39], [0.38, 2.78, 10.3], [0.02, 4.46, 10.64], [3.33, 4.81, 10.66], [0.78, 4.81, 12.27], [2.57, 5.13, 12.29], [3.02, 1.32, 12.7], [3.33, 4.02, 13.54], [0.02, 4.19, 13.81], [2.57, 2.42, 14.0], [0.78, 2.59, 14.27], [0.46, 5.3, 15.11], [0.02, 1.48, 15.52], [3.33, 1.81, 15.54], [0.78, 1.79, 17.16], [2.57, 2.11, 17.18], [3.02, 3.77, 17.59], [3.33, 1.0, 18.43], [0.02, 1.17, 18.7], [2.57, 4.87, 18.89], [0.78, 5.04, 19.16], [0.46, 2.27, 20.0], [0.02, 3.93, 20.41], [3.33, 4.23, 20.41], [0.77, 4.24, 22.06], [2.58, 4.53, 22.05], [3.03, 0.71, 22.45], [3.34, 3.39, 23.23], [0.0, 3.51, 23.55], [2.62, 1.8, 23.77], [0.82, 1.92, 23.98], [0.21, 4.54, 25.0], [0.02, 0.86, 25.21], [3.41, 1.3, 25.29], [0.92, 0.7, 43.02], [1.98, 3.43, 43.02], [2.52, 5.25, 42.59], [0.38, 2.51, 42.59], [4.31, 3.97, 42.08], [3.7, 1.23, 42.08], [0.11, 0.05, 41.3], [2.79, 2.78, 41.3], [1.91, 4.79, 40.83], [0.99, 2.06, 40.83], [3.52, 2.95, 39.53], [4.49, 0.22, 39.53], [0.18, 2.21, 39.14], [2.72, 4.94, 39.14], [1.72, 0.97, 38.42], [1.18, 3.7, 38.43], [2.73, 2.46, 37.7], [0.17, 5.19, 37.7], [4.51, 1.71, 37.35], [3.5, 4.44, 37.36], [0.94, 5.36, 35.96], [1.95, 2.63, 35.96], [2.72, 4.61, 35.61], [0.18, 1.88, 35.61], [4.28, 3.37, 34.88], [3.73, 0.64, 34.88], [0.18, 4.86, 34.16], [2.72, 2.13, 34.16], [1.95, 4.11, 33.81], [0.95, 1.38, 33.81], [3.5, 2.29, 32.41], [4.51, 5.03, 32.41], [0.17, 1.55, 32.07], [2.73, 4.28, 32.07], [1.72, 0.3, 31.37], [1.18, 3.03, 31.35], [2.72, 1.79, 30.62], [0.18, 4.53, 30.64], [4.5, 1.05, 30.29], [3.51, 3.79, 30.26], [0.98, 4.73, 28.92], [1.97, 1.87, 28.89], [2.78, 4.04, 28.51], [0.19, 1.2, 28.57], [4.34, 2.7, 27.77], [3.84, 5.44, 27.75], [0.3, 4.15, 27.16], [2.73, 1.64, 27.05], [1.99, 3.44, 26.86], [0.95, 0.75, 26.73]], "largest_force_eV_per_A": 0.056}, "notes_on_the_results": {"warnings": ["Alone, the slab of Ga₂O₃ carries a field, by which its bare levels were moved 0.14 eV."]}, "run_times": ["structure search with the learned potential PET-MAD and D3 (90 atoms): 208 s on 16 vCPUs (Intel Xeon).", "r²SCAN+rVV10 potentials and edges of a bulk crystal in our DFT code, 2 runs (10 atoms): 5 s each on 16 vCPUs (AMD EPYC).", "HSE06 band edges of a bulk crystal in our DFT code, 2 runs (10 atoms): 7 to 33 s each on 16 vCPUs (AMD EPYC).", "r²SCAN+rVV10 relaxation of a slab in our DFT code, 3 runs (40 to 90 atoms): 52 to 130 s each on 16 vCPUs (AMD EPYC).", "r²SCAN+rVV10 single point of a slab in our DFT code, 3 runs (40 to 90 atoms): 13 to 50 s each on 16 vCPUs (AMD EPYC)."]}